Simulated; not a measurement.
{"formula": "Ti2Mo2Rh", "space_group": "I4/mmm", "property": "Bader charges", "method": {"name": "r²SCAN, with Bader's analysis of the density", "program": "our DFT code", "known_error": "In our tests on over 100 crystals, our DFT code's and VASP's mean charges of an element differed by 0.01 e in the median, and by about 0.3 e at most, in perchlorates, where our DFT code's match a calculation with all the electrons."}, "notes": ["A Bader charge is not an oxidation state: in a salt it's usually smaller, and in an alloy it also counts how the atoms share the space.", "Our own script averages the atoms' charges, and gives any maximum of the density on a bond between two like atoms of a non-metal or metalloid to those atoms.", "Electrons between the atoms, as in an electride, count as an atom's unless the density has a maximum there."], "structure": {"cell": {"a": 3.115, "c": 15.735}, "sites": [["Ti", "4e", 0, 0, 0.4009], ["Mo", "4e", 0, 0, 0.2021], ["Rh", "2a", 0, 0, 0]], "relaxed_in": "r²SCAN", "starting_structure": "a guess, made by putting other elements into another crystal's structure, and relaxing or resizing it with learned potentials"}, "values": {"mean_charges_e": {"Ti": 1.31, "Mo": -0.54, "Rh": -1.54}, "mean_basin_volumes_Å3": {"Ti": 9.9, "Mo": 17.8, "Rh": 20.9}}, "ground_state": {"method": "r²SCAN", "program": "our DFT code", "energy_above_hull_meV_per_atom": 0, "magnetic_order": "none"}, "run_times": {"this_property": ["Our DFT code, r²SCAN single point with Bader charges (5 atoms, 1,152 k-points): 16 s on 4 vCPUs (AMD EPYC)."]}}